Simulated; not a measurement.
{"series": "Pd clusters on monolayer h-BN", "what_changes": "the number of atoms", "about": "These values are gathered from the members' own records, and the series may have further members that aren't given here. A pair of members is compared in the methods that have both. The methods disagree on it if two put it in opposite orders, each by more than any stated margin, and it's otherwise too close to tell if one is within that margin. Signs are counted likewise. A percentage is null where the mean size is within the margin. Agreement between methods doesn't show that they're right.", "quantities": [{"quantity": "heaped less flat, for the whole cluster (positive if flat is lower), in eV", "methods_and_checks": ["Slab DFT in our DFT code, on the lowest flat and heaped clusters that a search with learned potentials and DFT found. Each semilocal method relaxed those, and any hybrid's or VASP's values are single points. A positive binding is a gain. One that breaks or much stretches a bond of the slab counts as reacted, and is used only where no other was found, or where most clusters react. A cluster is heaped if an atom sits on top of others, or stands over 1.2 Å above one and clearly further from the slab, so an upright one counts. Any other is called flat, and can be tilted, puckered or even three-dimensional. Either may be a saddle. This method missed our own marks against measurements. In r²SCAN+rVV10, dimers' binding on metals had a median error of 47% (0.09 eV; always guessing the measured median gives 34%), too strong in 6 of 14, with the right sign in 10 of 11 changes over 0.1 eV. Lone atoms' binding, nearly all on metals, had a median error of 26% (0.53 eV; always guessing the measured median gives 15%), too strong in 21 of 26, with the right sign in 48 of 62 changes over 0.1 eV. Whether the flat cluster of six is the lower gave the observed wetting in 50 of 59 pairs, and wrongly said 'wets' in 9 and 'does not wet' in 0, while guessing that metals alone are wetted gets 50. No nitride, silica or passivated face was among these. The search can miss a form's lowest cluster, and the slab, its mesh or a sheet's cell can be too small. A search of twice the effort from another seed, on 25 random pairs whose surface mostly stays intact, ended over 0.1 eV lower for 8 of 129 structures and as much higher for 1 (by at most 1.2 eV, or 11% of that one's binding against free atoms). It found 6 forms that the first hadn't, and missed 3. With a denser mesh (and a metal one layer thicker) or a wider sheet, the binding per atom of 12 clusters of four against free atoms moved by at most 0.09 eV (2%). Heaped less flat moved by at most 0.11 eV (10% of its mean size), but for one case whose new search missed the lowest heap, by 2.0 eV."], "members": [{"member": "2 atoms", "note": "Its own record lists doubts.", "r²SCAN+rVV10": 0.62, "PBEsol": 0.85, "rev-vdW-DF2": 0.68, "HSE06+D3(BJ)": 0.57}, {"member": "3 atoms", "note": "Its own record lists doubts.", "r²SCAN+rVV10": -0.28, "PBEsol": -0.41, "rev-vdW-DF2": -0.36}, {"member": "4 atoms", "note": "Its own record lists doubts.", "r²SCAN+rVV10": -1.46, "PBEsol": -1.49, "rev-vdW-DF2": -1.36, "HSE06+D3(BJ)": -1.36, "r²SCAN+rVV10 in VASP": -1.48}, {"member": "6 atoms", "note": "Its own record lists doubts.", "r²SCAN+rVV10": -1.92, "PBEsol": -1.94, "rev-vdW-DF2": -1.87, "HSE06+D3(BJ)": -1.87}], "agreement": {"margin": 0.05, "all methods": {"on_each_member's_sign": {"agree": 4, "disagree": 0}, "on_each_pair's_order": {"agree": 6, "disagree": 0}}, "PBEsol against r²SCAN+rVV10": {"on_each_member's_sign": {"agree": 4, "disagree": 0}, "on_each_pair's_order": {"agree": 6, "disagree": 0}, "mean_difference": 0.0125, "mean_absolute_difference_as_percent_of_the_mean_size": 9.6, "mean_absolute_difference_in_changes_between_members_as_percent_of_their_mean_size": 12.4}, "rev-vdW-DF2 against r²SCAN+rVV10": {"on_each_member's_sign": {"agree": 4, "disagree": 0}, "on_each_pair's_order": {"agree": 6, "disagree": 0}, "mean_difference": 0.0325, "mean_absolute_difference_as_percent_of_the_mean_size": 6.8, "mean_absolute_difference_in_changes_between_members_as_percent_of_their_mean_size": 6.2}, "HSE06+D3(BJ) against r²SCAN+rVV10": {"on_each_member's_sign": {"agree": 3, "disagree": 0}, "on_each_pair's_order": {"agree": 3, "disagree": 0}, "mean_difference": 0.0333, "mean_absolute_difference_as_percent_of_the_mean_size": 5.0, "mean_absolute_difference_in_changes_between_members_as_percent_of_their_mean_size": 5.9}}}, {"quantity": "binding of the last atom, against a lone adatom, in eV", "methods_and_checks": ["Slab DFT in our DFT code, on the lowest flat and heaped clusters that a search with learned potentials and DFT found. Each semilocal method relaxed those, and any hybrid's or VASP's values are single points. A positive binding is a gain. One that breaks or much stretches a bond of the slab counts as reacted, and is used only where no other was found, or where most clusters react. A cluster is heaped if an atom sits on top of others, or stands over 1.2 Å above one and clearly further from the slab, so an upright one counts. Any other is called flat, and can be tilted, puckered or even three-dimensional. Either may be a saddle. This method missed our own marks against measurements. In r²SCAN+rVV10, dimers' binding on metals had a median error of 47% (0.09 eV; always guessing the measured median gives 34%), too strong in 6 of 14, with the right sign in 10 of 11 changes over 0.1 eV. Lone atoms' binding, nearly all on metals, had a median error of 26% (0.53 eV; always guessing the measured median gives 15%), too strong in 21 of 26, with the right sign in 48 of 62 changes over 0.1 eV. Whether the flat cluster of six is the lower gave the observed wetting in 50 of 59 pairs, and wrongly said 'wets' in 9 and 'does not wet' in 0, while guessing that metals alone are wetted gets 50. No nitride, silica or passivated face was among these. The search can miss a form's lowest cluster, and the slab, its mesh or a sheet's cell can be too small. A search of twice the effort from another seed, on 25 random pairs whose surface mostly stays intact, ended over 0.1 eV lower for 8 of 129 structures and as much higher for 1 (by at most 1.2 eV, or 11% of that one's binding against free atoms). It found 6 forms that the first hadn't, and missed 3. With a denser mesh (and a metal one layer thicker) or a wider sheet, the binding per atom of 12 clusters of four against free atoms moved by at most 0.09 eV (2%). Heaped less flat moved by at most 0.11 eV (10% of its mean size), but for one case whose new search missed the lowest heap, by 2.0 eV."], "members": [{"member": "2 atoms", "note": "Its own record lists doubts.", "r²SCAN+rVV10": 0.53, "PBEsol": 0.54, "rev-vdW-DF2": 0.48, "HSE06+D3(BJ)": 0.35}, {"member": "3 atoms", "note": "Its own record lists doubts.", "r²SCAN+rVV10": 1.3, "PBEsol": 1.25, "rev-vdW-DF2": 1.22}, {"member": "4 atoms", "note": "Its own record lists doubts.", "r²SCAN+rVV10": 2.35, "PBEsol": 2.24, "rev-vdW-DF2": 2.08}, {"member": "5 atoms", "note": "Its own record lists doubts.", "r²SCAN+rVV10": 1.46, "PBEsol": 1.4, "rev-vdW-DF2": 1.36}, {"member": "6 atoms", "note": "Its own record lists doubts.", "r²SCAN+rVV10": 1.6, "PBEsol": 1.65, "rev-vdW-DF2": 1.54}], "agreement": {"margin": 0.05, "all methods": {"on_each_member's_sign": {"agree": 5, "disagree": 0}, "on_each_pair's_order": {"agree": 10, "disagree": 0}}, "PBEsol against r²SCAN+rVV10": {"on_each_member's_sign": {"agree": 5, "disagree": 0}, "on_each_pair's_order": {"agree": 10, "disagree": 0}, "mean_difference": -0.032, "mean_absolute_difference_as_percent_of_the_mean_size": 3.9, "mean_absolute_difference_in_changes_between_members_as_percent_of_their_mean_size": 9.9}, "rev-vdW-DF2 against r²SCAN+rVV10": {"on_each_member's_sign": {"agree": 5, "disagree": 0}, "on_each_pair's_order": {"agree": 10, "disagree": 0}, "mean_difference": -0.112, "mean_absolute_difference_as_percent_of_the_mean_size": 7.7, "mean_absolute_difference_in_changes_between_members_as_percent_of_their_mean_size": 12.2}}}, {"quantity": "energy per atom over the bulk metal, in eV", "methods_and_checks": ["Slab DFT in our DFT code, on the lowest flat and heaped clusters that a search with learned potentials and DFT found. Each semilocal method relaxed those, and any hybrid's or VASP's values are single points. A positive binding is a gain. One that breaks or much stretches a bond of the slab counts as reacted, and is used only where no other was found, or where most clusters react. A cluster is heaped if an atom sits on top of others, or stands over 1.2 Å above one and clearly further from the slab, so an upright one counts. Any other is called flat, and can be tilted, puckered or even three-dimensional. Either may be a saddle. This method missed our own marks against measurements. In r²SCAN+rVV10, dimers' binding on metals had a median error of 47% (0.09 eV; always guessing the measured median gives 34%), too strong in 6 of 14, with the right sign in 10 of 11 changes over 0.1 eV. Lone atoms' binding, nearly all on metals, had a median error of 26% (0.53 eV; always guessing the measured median gives 15%), too strong in 21 of 26, with the right sign in 48 of 62 changes over 0.1 eV. Whether the flat cluster of six is the lower gave the observed wetting in 50 of 59 pairs, and wrongly said 'wets' in 9 and 'does not wet' in 0, while guessing that metals alone are wetted gets 50. No nitride, silica or passivated face was among these. The search can miss a form's lowest cluster, and the slab, its mesh or a sheet's cell can be too small. A search of twice the effort from another seed, on 25 random pairs whose surface mostly stays intact, ended over 0.1 eV lower for 8 of 129 structures and as much higher for 1 (by at most 1.2 eV, or 11% of that one's binding against free atoms). It found 6 forms that the first hadn't, and missed 3. With a denser mesh (and a metal one layer thicker) or a wider sheet, the binding per atom of 12 clusters of four against free atoms moved by at most 0.09 eV (2%). Heaped less flat moved by at most 0.11 eV (10% of its mean size), but for one case whose new search missed the lowest heap, by 2.0 eV."], "members": [{"member": "2 atoms", "note": "Its own record lists doubts.", "r²SCAN+rVV10": 2.88, "PBEsol": 2.82, "rev-vdW-DF2": 2.66}, {"member": "3 atoms", "note": "Its own record lists doubts.", "r²SCAN+rVV10": 2.54, "PBEsol": 2.49, "rev-vdW-DF2": 2.33}, {"member": "4 atoms", "note": "Its own record lists doubts.", "r²SCAN+rVV10": 2.1, "PBEsol": 2.08, "rev-vdW-DF2": 1.95}, {"member": "5 atoms", "note": "Its own record lists doubts.", "r²SCAN+rVV10": 2.02, "PBEsol": 2.0, "rev-vdW-DF2": 1.87}, {"member": "6 atoms", "note": "Its own record lists doubts.", "r²SCAN+rVV10": 1.94, "PBEsol": 1.91, "rev-vdW-DF2": 1.78}], "agreement": {"margin": 0.04, "all methods": {"on_each_member's_sign": {"agree": 5, "disagree": 0}, "on_each_pair's_order": {"agree": 10, "disagree": 0}}, "PBEsol against r²SCAN+rVV10": {"on_each_member's_sign": {"agree": 5, "disagree": 0}, "on_each_pair's_order": {"agree": 10, "disagree": 0}, "mean_difference": -0.036, "mean_absolute_difference_as_percent_of_the_mean_size": 1.6, "mean_absolute_difference_in_changes_between_members_as_percent_of_their_mean_size": 4.6}, "rev-vdW-DF2 against r²SCAN+rVV10": {"on_each_member's_sign": {"agree": 5, "disagree": 0}, "on_each_pair's_order": {"agree": 10, "disagree": 0}, "mean_difference": -0.178, "mean_absolute_difference_as_percent_of_the_mean_size": 7.8, "mean_absolute_difference_in_changes_between_members_as_percent_of_their_mean_size": 8.3}}}]}